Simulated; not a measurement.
{"formula": "RbAcPd6O8", "space_group": "Pm-3", "property": "Bader charges", "method": {"name": "r²SCAN, with Bader's analysis of the density", "program": "our DFT code", "known_error": "In our tests on over 100 crystals, our DFT code's and VASP's mean charges of an element differed by 0.01 e in the median, and by about 0.3 e at most, in perchlorates, where our DFT code's match a calculation with all the electrons."}, "notes": ["A Bader charge is not an oxidation state: in a salt it's usually smaller, and in an alloy it also counts how the atoms share the space.", "Our own script averages the atoms' charges, and gives any maximum of the density on a bond between two like atoms of a non-metal or metalloid to those atoms.", "Electrons between the atoms, as in an electride, count as an atom's unless the density has a maximum there.", "The values leave out spin–orbit coupling."], "caution": "The crystal's structure or ground state is in some doubt; see the notes after the results.", "structure": {"cell": {"a": 5.94}, "sites": [["Rb", "1a", 0, 0, 0], ["Ac", "1b", 0.5, 0.5, 0.5], ["Pd", "6f", 0.2471, 0, 0.5], ["O", "8i", 0.2553, 0.2553, 0.2553]], "relaxed_in": "r²SCAN", "starting_structure": "a guess, made by putting other elements into a known structure and scaling its cell"}, "values": {"mean_charges_e": {"Rb": 0.81, "Pd": 0.82, "Ac": 2.22, "O": -1.0}, "mean_basin_volumes_Å3": {"Rb": 16.8, "Ac": 17.7, "Pd": 15.4, "O": 10.4}}, "ground_state": {"method": "r²SCAN", "program": "our DFT code", "energy_above_hull_meV_per_atom": 62, "magnetic_order": "none"}, "notes_on_the_results": {"notes": ["The remaining notes are on the crystal's structure and ground state.", "The ground state's bands, in r²SCAN, touch or overlap only slightly, and that functional can close a real gap."]}, "run_times": {"this_property": ["Our DFT code, r²SCAN single point with Bader charges (16 atoms, 432 k-points): 47 s on 4 vCPUs (Intel Xeon)."]}}